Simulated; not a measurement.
{"material": "P6/mmm YCo₅(10-10) on Pnma Ca₂Si(001)", "family": "metals on semiconductors and insulators", "design": {"substrate": "Ca2Si", "film": "YCo5", "fit": 1}, "method": "One abrupt interface between two stoichiometric slabs in vacuum, at 0 K, with the film strained to the substrate. Indices are on the axes of each space group's standard setting. Each crystal was relaxed beforehand in r²SCAN+rVV10 in VASP. The learned potential PET-MAD ranked its faces and endings, and with D3 chose the arrangement, and but for magnetic metals and some other magnets set the film's thinning and inner displacements and each slab's far face, which DFT holds as they are. r²SCAN+rVV10 in our DFT code (PAW, 480 eV, dipole correction) relaxed up to 6 Å on each side of the interface, and the same atoms of each slab alone, for up to three pairs of endings. The values are those of the pair with the highest work of separation less the cost of its two cuts, which is the potential's less what the bare slabs gain in DFT. Band edges are those of the unstrained bulk crystals in HSE06, plus any spin–orbit shift from r²SCAN in VASP, lined up by the atoms' potentials in each slab's middle, and followed to the interface along any field there.", "check_against_measurements": {"summary": "The barriers were compared with published measurements on 249 pairs, whatever face was measured and with a pair's two barriers related by its measured gap, and were 0.45 eV off for electrons and 0.53 for holes (root mean square), with the largest misses on wide gaps. Their differences between two substrates under one metal beat predicting none, though for electrons only narrowly without the gaps of over 5 eV, but those between two metals on one substrate didn't: they were 0.44 eV off against 0.38, though 70% of those measured at 0.2 eV or more had the right sign. The works were compared with those of 62 pairs, mostly from liquid drops on ceramics or glass and then raised by 28% (the median by which the solid metals' calculated surface energies exceed their liquids' measured surface tensions), and were 0.76 J/m² too high on average, most of all on nitrides, SiC and diamond, and their differences were worse than predicting none (1.04 against 0.54 J/m²). The dipole is unchecked. Where two metals' barriers were calculated to differ by 0.65 eV or more, the measured difference was typically a third of that, so a ranking of metals is the calculation's, and may not hold in real contacts. The 25 electron barriers that were calculated at 0.6 eV or less, with 1.5 eV or more for holes, were 0.5 eV too low on average. About a fifth of the library was added after this comparison: most of its magnets, ordered alloys and semimetals, every crystal of over 24 atoms, and those with Pr, Nd or a noble gas. Eleven electron barriers with those metals, seven of them Cr's, were then 0.77 eV off, or 0.43 without Cr on BN, which was 2.2 eV too low. Three more were stopped unfinished.", "properties": {"electron barrier": {"bar": "missed, with an error in a change of substrate of 0.63 eV, against a bar of 0.40 and 1.31 for predicting no change", "least_change_taken_as_resolved": "0.65 eV"}, "hole barrier": {"bar": "missed, with an error in a change of substrate of 0.80 eV, against a bar of 0.40 and 1.71 for predicting no change", "least_change_taken_as_resolved": "0.8 eV"}}, "failed": {"a barrier's change between two metals on one substrate": "an error of 0.44 eV, against a bar of 0.40 and 0.38 for predicting no change", "work of separation": "an error in a change of 1.04 J/m², against a bar of 0.45 and 0.54 for predicting no change"}}, "known_limit": "Against measurements of liquid metals on crystals with a gap, this method's works of separation did worse than predicting no change. They are those of ideal, clean faces, and can be many times the measured ones, above all on diamond, SiC and nitrides.", "warnings": ["r²SCAN often makes a magnetic metal's moments too large, as it may YCo₅'s.", "Nothing tests how far the two crystals would react in time, or whether this interface could be grown. Other faces, endings or oxygen contents can give very different values."], "caution": "Some of these results are doubtful; see the notes after them.", "substrate": {"formula": "Ca2Si", "space_group": "Pnma", "lattice_lengths_A": [7.59, 4.809, 8.998], "face": "(001)", "cells_in_the_ending": 1, "outer_planes_before_relaxing": "Ca, CaSi at 0.8 Å, CaSi at 2.4 Å", "on_the_relaxed_bare_face": "each element's outermost atom lies at a depth of 0.0 Å for Ca and 0.6 Å for Si", "hse06_gap_eV": 0.68, "r2scan_rvv10_gap_without_spin_orbit_coupling_eV": 0.5, "spin_orbit_coupling_included": false, "bare_ionisation_energy_eV": 2.78, "bare_electron_affinity_eV": 2.1}, "film": {"formula": "YCo5", "space_group": "P6/mmm", "lattice_lengths_A": [4.921, 4.921, 3.888], "face": "(10-10)", "cells_in_the_ending": 1, "outer_planes_before_relaxing": "Co, Co₂ at 0.7 Å, Co at 1.4 Å, YCo at 2.8 Å", "on_the_relaxed_bare_face": "each element's outermost atom lies at a depth of 0.0 Å for Co and 2.8 Å for Y", "note": "The lattice lengths are the unstrained crystal's, and the bare levels the strained film's.", "bare_work_function_eV": 4.86}, "fit": "2 cells of YCo₅(10-10) on 1 of Ca₂Si(001), with [1-210] along [010], in 36.5 Å² and 66 atoms; the film is strained by −2.3% and −2.4% in the plane and +2.6% along its normal", "values": {"electron_barrier_eV": 0.78, "hole_barrier_eV": -0.1, "work_of_separation_J_per_m2": 2.46, "shortest_distance_across_A": 2.44, "interface_dipole_eV": 1.97}, "standard_errors": {"electron_barrier_eV": 0.2, "hole_barrier_eV": 0.2, "interface_dipole_eV": 0.2}, "definitions": {"electron_barrier_eV": "The substrate's conduction edge less the Fermi level.", "hole_barrier_eV": "The Fermi level less the substrate's valence edge.", "work_of_separation_J_per_m2": "The energy to part the interface into two relaxed slabs, with the film still strained.", "shortest_distance_across_A": "The shortest distance between an atom of the substrate and one of the film.", "interface_dipole_eV": "How far joining raises the film's levels against the substrate's, from where a common vacuum level puts them.", "standard_errors": "Rough allowances for tied endings, a field in a slab, charge in r²SCAN's bands or a semimetal's gap on the k-mesh. They aren't statistical, and leave out the method's own error."}, "search": ["the learned potential PET-MAD, with D3's dispersion, relaxed 32 placings of 2 pairs of endings, and has a work of separation of 3.52 J/m² for this one", "Ca₂Si ends, before relaxing and in one cell of its face, in Ca, CaSi at 0.8 Å, CaSi at 2.4 Å", "YCo₅ ends, before relaxing and in one cell of its face, in Co, Co₂ at 0.7 Å, Co at 1.4 Å, YCo at 2.8 Å", "the potential has no spin, and was given Ni in place of Co", "in the search, magnetic YCo₅ kept its bulk's structure throughout"], "other_endings": [], "bonding": "shortest distance across 2.44 Å (Co–Si, the film's atom first); contacts within 1.17 times their covalent radii and 0.7 Å of both atoms' shortest: Co–Si 11.0 per nm² at 2.44–2.47 Å, Co–Ca 43.8 per nm² at 2.91–3.48 Å", "magnetism": ["bulk YCo₅ is ferromagnetic, with 0.5 µB on Y (opposed) and 1.7 to 1.8 µB on Co and 7.8 µB for each formula unit, which came lowest from 10 collinear starts in VASP's r²SCAN before it was relaxed, by 117 meV for each magnetic atom; longer and non-collinear orders weren't tried, and the real crystal's may differ", "in our DFT code's spheres, which differ from VASP's, its magnetic atoms nearest the interface have 1.7 to 1.9 µB on Co, against 1.9 to 2.1 µB on Co at the bare face; inside the slab they have 1.8 µB on Co", "with spins started as in the bulk, the joined cell has 48.1 µB, and its parts 49.6"], "moments_of_the_structures_atoms_bohr_magnetons": [0.0, -0.0, 0.0, -0.0, 0.0, -0.0, 0.0, 0.0, 0.0, -0.0, 0.0, 0.0, 0.0, 0.0, 0.0, -0.0, 0.0, 0.0, 0.0, -0.0, 0.0, -0.0, 0.0, 0.0, 0.0, -0.01, -0.03, -0.05, 0.04, -0.05, -0.21, 1.9, 1.8, 1.82, 1.82, 1.81, -0.23, 1.82, 1.82, 1.84, 1.84, 1.8, -0.21, 1.76, 1.87, 1.86, 1.86, 1.73, -0.21, 1.91, 1.8, 1.82, 1.82, 1.81, -0.23, 1.83, 1.83, 1.82, 1.83, 1.81, -0.22, 1.85, 1.89, 1.86, 1.86, 1.76], "structure": {"cell_A": [[4.809, 0.0, 0.0], [0.0, 7.59, 0.0], [0.0, 0.0, 48.0]], "symbols": "Ca Si Ca Ca Si Ca Ca Si Ca Ca Si Ca Ca Si Ca Ca Si Ca Ca Si Ca Ca Si Ca Ca Si Ca Ca Si Ca Y Co Co Co Co Co Y Co Co Co Co Co Y Co Co Co Co Co Y Co Co Co Co Co Y Co Co Co Co Co Y Co Co Co Co Co", "substrate_atoms": 30, "positions_from_the_learned_potential_A": [[3.61, 3.54, 7.18], [1.2, 1.94, 7.81], [1.19, 6.58, 7.83], [3.61, 1.07, 9.3], [3.6, 5.68, 9.46], [1.2, 3.68, 10.2], [1.21, 7.48, 11.47], [3.61, 1.92, 12.15], [3.61, 4.97, 12.41], [1.2, 2.62, 13.76], [1.2, 5.67, 14.02], [3.61, 0.15, 14.69], [3.61, 3.94, 15.97], [1.2, 1.87, 16.65], [1.2, 6.42, 16.91], [3.61, 1.17, 18.26], [3.61, 5.72, 18.52], [1.2, 3.65, 19.19], [1.2, 7.44, 20.47], [3.61, 1.92, 21.14], [3.61, 4.97, 21.4], [1.2, 2.62, 22.76], [1.2, 5.67, 23.02], [3.61, 0.13, 23.78], [3.61, 4.21, 24.91], [1.2, 1.68, 25.47], [1.2, 6.98, 27.68], [3.6, 1.44, 27.08], [3.6, 5.25, 27.88], [1.2, 3.47, 27.86], [3.6, 3.35, 40.82], [1.2, 5.25, 40.82], [1.2, 3.35, 39.36], [2.4, 5.25, 38.63], [4.81, 5.25, 38.63], [3.6, 3.35, 37.9], [1.2, 3.35, 36.45], [3.6, 5.25, 36.45], [3.6, 3.35, 34.99], [4.81, 5.25, 34.26], [2.4, 5.25, 34.26], [1.2, 3.35, 33.53], [3.6, 3.35, 32.08], [1.2, 5.25, 32.08], [1.2, 3.35, 30.62], [2.4, 5.25, 29.89], [4.81, 5.25, 29.89], [3.6, 3.35, 29.16], [3.6, 7.14, 40.82], [1.2, 1.45, 40.82], [1.2, 7.14, 39.36], [2.4, 1.45, 38.63], [4.81, 1.45, 38.63], [3.6, 7.14, 37.9], [1.2, 7.14, 36.45], [3.6, 1.45, 36.45], [3.6, 7.14, 34.99], [4.81, 1.45, 34.26], [2.4, 1.45, 34.26], [1.2, 7.14, 33.53], [3.6, 7.14, 32.08], [1.2, 1.45, 32.08], [1.2, 7.14, 30.62], [2.4, 1.45, 29.89], [4.81, 1.45, 29.89], [3.6, 7.14, 29.16]], "relaxed_positions_A": [[3.61, 3.54, 7.18], [1.2, 1.94, 7.81], [1.19, 6.58, 7.83], [3.61, 1.07, 9.3], [3.6, 5.68, 9.46], [1.2, 3.68, 10.2], [1.21, 7.48, 11.47], [3.61, 1.92, 12.15], [3.61, 4.97, 12.41], [1.2, 2.62, 13.76], [1.2, 5.67, 14.02], [3.61, 0.15, 14.69], [3.61, 3.94, 15.97], [1.2, 1.87, 16.65], [1.2, 6.42, 16.91], [3.61, 1.17, 18.26], [3.61, 5.72, 18.52], [1.2, 3.65, 19.19], [1.2, 7.44, 20.47], [3.61, 1.92, 21.14], [3.61, 4.97, 21.4], [1.2, 2.62, 22.76], [1.2, 5.67, 23.02], [3.61, 0.14, 23.71], [3.6, 4.23, 24.82], [1.2, 1.65, 25.45], [1.2, 6.92, 27.42], [3.6, 1.47, 27.05], [3.6, 5.23, 27.83], [1.18, 3.5, 27.73], [3.6, 3.35, 40.92], [1.19, 5.24, 40.92], [1.19, 3.35, 39.46], [2.4, 5.24, 38.73], [4.8, 5.24, 38.73], [3.6, 3.35, 38.01], [1.19, 3.35, 36.55], [3.6, 5.24, 36.55], [3.6, 3.35, 35.09], [4.8, 5.24, 34.33], [2.4, 5.25, 34.33], [1.21, 3.34, 33.57], [3.64, 3.33, 32.16], [1.2, 5.25, 32.11], [1.26, 3.31, 30.66], [2.39, 5.28, 29.96], [4.81, 5.23, 29.96], [3.55, 3.34, 29.42], [3.6, 7.14, 40.92], [1.19, 1.45, 40.92], [1.19, 7.14, 39.46], [2.4, 1.45, 38.73], [4.8, 1.45, 38.73], [3.6, 7.14, 38.01], [1.19, 7.14, 36.55], [3.6, 1.45, 36.55], [3.6, 7.14, 35.09], [4.81, 1.45, 34.35], [2.39, 1.44, 34.35], [1.17, 7.14, 33.57], [3.58, 7.16, 32.13], [1.21, 1.44, 32.13], [1.15, 7.17, 30.59], [2.4, 1.41, 29.88], [4.81, 1.48, 29.89], [3.66, 7.15, 29.34]], "largest_force_eV_per_A": 0.061}, "notes_on_the_results": {"warnings": ["The Fermi level has reached r²SCAN's own valence band, whose carriers hold it back, so the barriers are less sure. The edges are read just behind the relaxed atoms.", "A negative barrier's size isn't reliable, since the edges were corrected after the charge had settled, and the k-mesh misses the band's extremum. It means that there is little or no barrier, and that the other is about the gap.", "The joined cell has rearranged, moving an atom of Ca in Ca₂Si by 1.6 Å, and another search could end elsewhere."]}, "run_times": ["structure search with the learned potential PET-MAD and D3 (66 atoms): 113 s on 16 vCPUs (AMD EPYC).", "r²SCAN+rVV10 potentials and edges of a bulk crystal in our DFT code (12 atoms): 7 s on 16 vCPUs (AMD EPYC).", "HSE06 band edges of a bulk crystal in our DFT code (12 atoms): 19 s on 16 vCPUs (Intel Xeon).", "r²SCAN+rVV10 relaxation of a slab in our DFT code, 3 runs (30 to 66 atoms): 23 to 1,033 s each on 16 vCPUs (AMD EPYC).", "r²SCAN+rVV10 single point of a slab in our DFT code (66 atoms): 278 s on 60 vCPUs (Intel Xeon).", "r²SCAN+rVV10 single point of a slab in our DFT code, 2 runs (30 to 36 atoms): 42 to 68 s each on 16 vCPUs (AMD EPYC, Intel Xeon)."]}